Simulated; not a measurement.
{"material": "P6/mmm TaB₂(10-12) on P-1 Fe₃Al₂Si₃(001)", "family": "metals on semiconductors and insulators", "design": {"substrate": "Fe3Al2Si3", "film": "TaB2", "fit": 1}, "method": "One abrupt interface between two stoichiometric slabs in vacuum, at 0 K, with the film strained to the substrate. Indices are on the axes of each space group's standard setting. Each crystal was relaxed beforehand in r²SCAN+rVV10 in VASP. The learned potential PET-MAD ranked its faces and endings, and with D3 chose the arrangement, and but for magnetic metals and some other magnets set the film's thinning and inner displacements and each slab's far face, which DFT holds as they are. r²SCAN+rVV10 in our DFT code (PAW, 480 eV, dipole correction) relaxed up to 6 Å on each side of the interface, and the same atoms of each slab alone, for up to three pairs of endings. The values are those of the pair with the highest work of separation less the cost of its two cuts, which is the potential's less what the bare slabs gain in DFT. Band edges are those of the unstrained bulk crystals in HSE06, plus any spin–orbit shift from r²SCAN in VASP, lined up by the atoms' potentials in each slab's middle, and followed to the interface along any field there.", "check_against_measurements": {"summary": "The barriers were compared with published measurements on 249 pairs, whatever face was measured and with a pair's two barriers related by its measured gap, and were 0.45 eV off for electrons and 0.53 for holes (root mean square), with the largest misses on wide gaps. Their differences between two substrates under one metal beat predicting none, though for electrons only narrowly without the gaps of over 5 eV, but those between two metals on one substrate didn't: they were 0.44 eV off against 0.38, though 70% of those measured at 0.2 eV or more had the right sign. The works were compared with those of 62 pairs, mostly from liquid drops on ceramics or glass and then raised by 28% (the median by which the solid metals' calculated surface energies exceed their liquids' measured surface tensions), and were 0.76 J/m² too high on average, most of all on nitrides, SiC and diamond, and their differences were worse than predicting none (1.04 against 0.54 J/m²). The dipole is unchecked. Where two metals' barriers were calculated to differ by 0.65 eV or more, the measured difference was typically a third of that, so a ranking of metals is the calculation's, and may not hold in real contacts. The 25 electron barriers that were calculated at 0.6 eV or less, with 1.5 eV or more for holes, were 0.5 eV too low on average. About a fifth of the library was added after this comparison: most of its magnets, ordered alloys and semimetals, every crystal of over 24 atoms, and those with Pr, Nd or a noble gas. Eleven electron barriers with those metals, seven of them Cr's, were then 0.77 eV off, or 0.43 without Cr on BN, which was 2.2 eV too low. Three more were stopped unfinished.", "properties": {"electron barrier": {"bar": "missed, with an error in a change of substrate of 0.63 eV, against a bar of 0.40 and 1.31 for predicting no change", "least_change_taken_as_resolved": "0.65 eV"}, "hole barrier": {"bar": "missed, with an error in a change of substrate of 0.80 eV, against a bar of 0.40 and 1.71 for predicting no change", "least_change_taken_as_resolved": "0.8 eV"}}, "failed": {"a barrier's change between two metals on one substrate": "an error of 0.44 eV, against a bar of 0.40 and 0.38 for predicting no change", "work of separation": "an error in a change of 1.04 J/m², against a bar of 0.45 and 0.54 for predicting no change"}}, "known_limit": "Against measurements of liquid metals on crystals with a gap, this method's works of separation did worse than predicting no change. They are those of ideal, clean faces, and can be many times the measured ones, above all on diamond, SiC and nitrides.", "warnings": ["Nothing tests how far the two crystals would react in time, or whether this interface could be grown. Other faces, endings or oxygen contents can give very different values."], "caution": "Some of these results are doubtful; see the notes after them.", "substrate": {"formula": "Fe3Al2Si3", "space_group": "P-1", "lattice_lengths_A": [4.556, 6.258, 7.379], "face": "(001)", "cells_in_the_ending": 1, "outer_planes_before_relaxing": "Al, Fe at 0.7 Å, Si at 1.1 Å, FeAl at 2.1 Å", "on_the_relaxed_bare_face": "each element's outermost atom lies at a depth of 0.0 Å for Al, 0.5 Å for Fe and 0.9 Å for Si", "hse06_gap_eV": 1.0, "r2scan_rvv10_gap_without_spin_orbit_coupling_eV": 0.41, "spin_orbit_coupling_included": false, "bare_ionisation_energy_eV": 4.72, "bare_electron_affinity_eV": 3.72}, "film": {"formula": "TaB2", "space_group": "P6/mmm", "lattice_lengths_A": [3.082, 3.082, 3.31], "face": "(10-12)", "cells_in_the_ending": 1, "outer_planes_before_relaxing": "Ta, B at 0.5 Å, B at 0.9 Å, Ta at 1.4 Å", "on_the_relaxed_bare_face": "each element's outermost atom lies at a depth of 0.0 Å for Ta and 0.3 Å for B", "note": "The lattice lengths are the unstrained crystal's, and the bare levels the strained film's.", "bare_work_function_eV": 4.06}, "fit": "3 cells of TaB₂(10-12) on 2 of Fe₃Al₂Si₃(001), with [22-4-3] along [110], in 56.0 Å² and 200 atoms; the film is strained by +1.2% and −4.6% in the plane and +0.9% along its normal", "values": {"electron_barrier_eV": 0.77, "hole_barrier_eV": 0.23, "work_of_separation_J_per_m2": 4.39, "shortest_distance_across_A": 2.08, "interface_dipole_eV": -0.43}, "standard_errors": {}, "definitions": {"electron_barrier_eV": "The substrate's conduction edge less the Fermi level.", "hole_barrier_eV": "The Fermi level less the substrate's valence edge.", "work_of_separation_J_per_m2": "The energy to part the interface into two relaxed slabs, with the film still strained.", "shortest_distance_across_A": "The shortest distance between an atom of the substrate and one of the film.", "interface_dipole_eV": "How far joining raises the film's levels against the substrate's, from where a common vacuum level puts them."}, "search": ["the learned potential PET-MAD, with D3's dispersion, relaxed 32 placings of 2 pairs of endings, and has a work of separation of 4.80 J/m² for this one", "Fe₃Al₂Si₃ ends, before relaxing and in one cell of its face, in Al, Fe at 0.7 Å, Si at 1.1 Å, FeAl at 2.1 Å", "TaB₂ ends, before relaxing and in one cell of its face, in Ta, B at 0.5 Å, B at 0.9 Å, Ta at 1.4 Å"], "other_endings": ["in the same DFT with TaB₂ ending in B, B at 0.5 Å, Ta at 0.9 Å, B at 1.4 Å, which ranks 0.89 J/m² behind: electron barrier 0.76 eV, hole barrier 0.24 eV, dipole +0.57 eV and work of separation 3.51 J/m², with a bare work function of 5.05 eV for TaB₂ and B–Fe nearest across (its joined cell's furthest atom, of Al, moved 0.89 Å; less sure, for charge in r²SCAN's own bands and states deep in a bare slab's gap)"], "bonding": "shortest distance across 2.08 Å (B–Fe, the film's atom first); contacts within 1.17 times their covalent radii and 0.7 Å of both atoms' shortest: B–Fe 1.8 per nm² at 2.08 Å, B–Si 1.8 per nm² at 2.18 Å, B–Al 3.6 per nm² at 2.21–2.33 Å, Ta–Si 5.4 per nm² at 2.57–2.97 Å, Ta–Fe 10.7 per nm² at 2.60–3.20 Å, Ta–Al 12.5 per nm² at 2.65–3.13 Å", "structure": {"cell_A": [[3.4, 6.15, 0.0], [-5.711, 6.15, 0.0], [0.0, 0.0, 51.84]], "symbols": "Al Fe Si Fe Al Si Fe Si Si Fe Si Al Fe Si Fe Al Al Fe Si Fe Al Si Fe Si Si Fe Si Al Fe Si Fe Al Al Fe Si Fe Al Si Fe Si Si Fe Si Al Fe Si Fe Al Al Fe Si Fe Al Si Fe Si Si Fe Si Al Fe Si Fe Al Al Fe Si Fe Al Si Fe Si Si Fe Si Al Fe Si Fe Al Al Fe Si Fe Al Si Fe Si Si Fe Si Al Fe Si Fe Al Al Fe Si Fe Al Si Fe Si Si Fe Si Al Fe Si Fe Al Al Fe Si Fe Al Si Fe Si Si Fe Si Al Fe Si Fe Al B B Ta B B Ta B B Ta B B Ta B B Ta B B Ta B B Ta B B Ta B B Ta B B Ta B B Ta B B Ta B B Ta B B Ta B B Ta B B Ta B B Ta B B Ta B B Ta B B Ta B B Ta B B Ta B B Ta B B Ta", "substrate_atoms": 128, "positions_from_the_learned_potential_A": [[0.6, 2.81, 6.67], [-2.84, 8.93, 7.16], [-0.65, 4.8, 7.49], [1.71, 4.82, 8.23], [-1.92, 7.15, 8.36], [-4.09, 8.78, 9.03], [-0.67, 3.54, 9.51], [0.48, 5.76, 9.77], [2.76, 5.31, 10.27], [0.54, 1.34, 10.63], [-2.86, 8.38, 11.11], [0.5, 3.81, 11.58], [-3.0, 6.22, 11.86], [-5.22, 6.43, 12.67], [-4.01, 8.36, 13.05], [-3.14, 10.56, 13.1], [-1.73, 8.6, 13.78], [0.3, 4.66, 13.83], [-3.05, 6.59, 14.21], [-5.27, 6.79, 15.02], [1.51, 3.07, 15.29], [-0.83, 4.64, 15.8], [1.46, 5.51, 16.25], [-1.93, 7.67, 16.62], [-4.21, 7.28, 17.06], [-3.05, 9.43, 17.42], [0.4, 4.16, 17.87], [2.62, 5.73, 18.39], [0.28, 2.01, 18.66], [-3.09, 8.36, 19.47], [-0.73, 4.14, 19.85], [-4.41, 6.34, 19.9], [1.55, 4.38, 20.57], [-2.13, 6.59, 20.62], [0.23, 2.37, 21.01], [-3.14, 8.72, 21.82], [-0.92, 5.0, 22.09], [-3.26, 6.57, 22.6], [0.19, 1.29, 23.05], [1.35, 3.45, 23.42], [-2.08, 9.21, 23.85], [0.23, 5.21, 24.22], [2.53, 6.09, 24.67], [-4.37, 7.66, 25.18], [-3.3, 10.09, 25.45], [0.19, 4.14, 26.27], [1.4, 6.07, 26.65], [-2.29, 8.27, 26.7], [-5.43, 6.31, 27.37], [1.15, 2.37, 27.42], [2.36, 4.3, 27.8], [0.15, 4.51, 28.63], [-3.36, 6.91, 28.89], [-0.02, 2.35, 29.35], [-3.39, 9.37, 29.84], [-2.22, 11.57, 30.21], [1.21, 4.95, 30.67], [-2.18, 7.18, 31.02], [-4.55, 7.99, 31.36], [-1.98, 9.66, 31.96], [0.08, 5.92, 32.28], [2.32, 5.74, 32.96], [0.03, 1.77, 33.43], [-3.38, 8.04, 33.49], [-0.55, 8.96, 6.67], [-1.68, 2.78, 7.16], [-1.81, 10.94, 7.49], [-2.84, 4.82, 8.23], [-0.76, 1.0, 8.36], [0.47, 8.78, 9.03], [-1.83, 9.69, 9.51], [-4.08, 5.76, 9.77], [-1.8, 5.31, 10.27], [-0.62, 7.49, 10.63], [-1.7, 2.23, 11.11], [-0.65, 9.96, 11.58], [1.55, 6.22, 11.86], [-0.66, 6.43, 12.67], [0.55, 8.36, 13.05], [-1.98, 4.41, 13.1], [-0.57, 2.45, 13.78], [-4.26, 4.66, 13.83], [1.51, 6.59, 14.21], [-0.71, 6.79, 15.02], [0.36, 9.22, 15.29], [-1.99, 10.79, 15.8], [-3.09, 5.51, 16.25], [-0.78, 1.52, 16.62], [0.35, 7.28, 17.06], [-1.89, 3.28, 17.42], [-0.75, 10.31, 17.87], [-1.94, 5.73, 18.39], [-0.87, 8.16, 18.66], [-1.94, 2.21, 19.47], [-1.88, 10.29, 19.85], [0.14, 6.34, 19.9], [-3.0, 4.38, 20.57], [2.42, 6.59, 20.62], [-0.92, 8.52, 21.01], [-1.99, 2.57, 21.82], [-2.07, 11.15, 22.09], [1.3, 6.57, 22.6], [-0.97, 7.44, 23.05], [0.19, 9.6, 23.42], [-0.93, 3.06, 23.85], [-4.32, 5.21, 24.22], [-2.03, 6.09, 24.67], [0.19, 7.66, 25.18], [-2.15, 3.94, 25.45], [-0.97, 10.29, 26.27], [-3.16, 6.07, 26.65], [-1.13, 2.12, 26.7], [-0.88, 6.31, 27.37], [-0.01, 8.52, 27.42], [-2.2, 4.3, 27.8], [-1.0, 10.66, 28.63], [1.21, 6.92, 28.89], [-1.19, 8.5, 29.32], [-2.21, 3.24, 29.85], [-1.06, 5.43, 30.2], [-3.34, 4.96, 30.69], [2.38, 7.17, 31.03], [0.05, 8.04, 31.33], [-0.96, 3.57, 32.05], [-4.55, 5.82, 32.3], [-2.09, 5.86, 32.93], [-1.07, 7.96, 33.39], [1.19, 7.92, 33.46], [-2.64, 8.51, 45.17], [-1.09, 9.29, 44.91], [-1.18, 7.05, 44.31], [-1.31, 4.65, 44.08], [0.24, 5.37, 43.6], [-2.58, 9.23, 42.94], [-2.71, 6.86, 42.51], [-1.14, 7.62, 42.04], [-1.28, 5.29, 41.6], [-1.05, 9.12, 41.1], [-2.89, 3.71, 40.63], [-2.66, 7.51, 40.18], [-2.79, 5.17, 39.7], [-1.23, 5.9, 39.23], [-1.0, 9.71, 38.75], [-1.13, 7.38, 38.3], [0.43, 8.12, 37.82], [-2.73, 5.79, 37.33], [-2.52, 9.6, 36.88], [-1.3, 4.19, 36.36], [-1.08, 8.02, 36.0], [-1.22, 5.69, 35.44], [0.24, 6.43, 34.81], [0.27, 4.11, 34.52], [0.04, 2.36, 45.17], [1.59, 3.14, 44.91], [-4.22, 7.05, 44.31], [-0.95, 10.8, 44.08], [-2.8, 5.37, 43.6], [0.09, 3.08, 42.94], [-0.04, 0.71, 42.51], [-4.18, 7.62, 42.04], [-4.32, 5.29, 41.6], [1.62, 2.97, 41.1], [-2.53, 9.86, 40.63], [0.02, 1.36, 40.18], [-2.43, 11.32, 39.7], [-4.27, 5.9, 39.22], [1.67, 3.56, 38.74], [-4.17, 7.37, 38.3], [-2.61, 8.11, 37.83], [-2.39, 11.93, 37.33], [0.16, 3.47, 36.85], [-0.94, 10.36, 36.45], [-4.14, 8.0, 36.01], [-4.25, 5.73, 35.43], [-2.67, 6.47, 34.93], [-2.89, 4.13, 34.6], [0.4, 8.51, 45.17], [-1.45, 3.14, 44.91], [1.86, 7.05, 44.31], [1.73, 4.65, 44.08], [-2.43, 11.52, 43.6], [0.46, 9.23, 42.94], [0.33, 6.86, 42.51], [1.89, 7.62, 42.04], [1.76, 5.29, 41.6], [-1.42, 2.97, 41.1], [0.15, 3.71, 40.63], [0.38, 7.51, 40.18], [0.25, 5.17, 39.7], [1.81, 5.9, 39.23], [-1.36, 3.56, 38.74], [1.9, 7.37, 38.3], [0.07, 1.97, 37.82], [0.29, 5.79, 37.34], [-2.87, 3.45, 36.87], [1.73, 4.22, 36.37], [-1.42, 1.86, 36.02], [1.79, 5.73, 35.39], [-0.03, 0.32, 34.86], [-2.36, 10.29, 34.65]], "relaxed_positions_A": [[0.6, 2.81, 6.67], [-2.84, 8.93, 7.16], [-0.65, 4.8, 7.49], [1.71, 4.82, 8.23], [-1.92, 7.15, 8.36], [-4.09, 8.78, 9.03], [-0.67, 3.54, 9.51], [0.48, 5.76, 9.77], [2.76, 5.31, 10.27], [0.54, 1.34, 10.63], [-2.86, 8.38, 11.11], [0.5, 3.81, 11.58], [-3.0, 6.22, 11.86], [-5.22, 6.43, 12.67], [-4.01, 8.36, 13.05], [-3.14, 10.56, 13.1], [-1.73, 8.6, 13.78], [0.3, 4.66, 13.83], [-3.05, 6.59, 14.21], [-5.27, 6.79, 15.02], [1.51, 3.07, 15.29], [-0.83, 4.64, 15.8], [1.46, 5.51, 16.25], [-1.93, 7.67, 16.62], [-4.21, 7.28, 17.06], [-3.05, 9.43, 17.42], [0.4, 4.16, 17.87], [2.62, 5.73, 18.39], [0.28, 2.01, 18.66], [-3.09, 8.36, 19.47], [-0.73, 4.14, 19.85], [-4.41, 6.34, 19.9], [1.55, 4.38, 20.57], [-2.13, 6.59, 20.62], [0.23, 2.37, 21.01], [-3.14, 8.72, 21.82], [-0.92, 5.0, 22.09], [-3.26, 6.57, 22.6], [0.19, 1.29, 23.05], [1.35, 3.45, 23.42], [-2.08, 9.21, 23.85], [0.23, 5.21, 24.22], [2.53, 6.09, 24.67], [-4.37, 7.66, 25.18], [-3.3, 10.09, 25.45], [0.19, 4.14, 26.27], [1.4, 6.07, 26.65], [-2.29, 8.27, 26.7], [-5.43, 6.31, 27.37], [1.15, 2.37, 27.42], [2.36, 4.3, 27.8], [0.14, 4.51, 28.62], [-3.36, 6.92, 28.88], [-0.02, 2.37, 29.36], [-3.41, 9.38, 29.85], [-2.24, 11.56, 30.21], [1.2, 4.97, 30.68], [-2.2, 7.16, 31.0], [-4.58, 8.0, 31.39], [-2.05, 9.68, 31.95], [0.04, 5.93, 32.27], [2.31, 5.76, 32.98], [-0.04, 1.77, 33.53], [-3.46, 8.03, 33.55], [-0.55, 8.96, 6.67], [-1.68, 2.78, 7.16], [-1.81, 10.94, 7.49], [-2.84, 4.82, 8.23], [-0.76, 1.0, 8.36], [0.47, 8.78, 9.03], [-1.83, 9.69, 9.51], [-4.08, 5.76, 9.77], [-1.8, 5.31, 10.27], [-0.62, 7.49, 10.63], [-1.7, 2.23, 11.11], [-0.65, 9.96, 11.58], [1.55, 6.22, 11.86], [-0.66, 6.43, 12.67], [0.55, 8.36, 13.05], [-1.98, 4.41, 13.1], [-0.57, 2.45, 13.78], [-4.26, 4.66, 13.83], [1.51, 6.59, 14.21], [-0.71, 6.79, 15.02], [0.36, 9.22, 15.29], [-1.99, 10.79, 15.8], [-3.09, 5.51, 16.25], [-0.78, 1.52, 16.62], [0.35, 7.28, 17.06], [-1.89, 3.28, 17.42], [-0.75, 10.31, 17.87], [-1.94, 5.73, 18.39], [-0.87, 8.16, 18.66], [-1.94, 2.21, 19.47], [-1.88, 10.29, 19.85], [0.14, 6.34, 19.9], [-3.0, 4.38, 20.57], [2.42, 6.59, 20.62], [-0.92, 8.52, 21.01], [-1.99, 2.57, 21.82], [-2.07, 11.15, 22.09], [1.3, 6.57, 22.6], [-0.97, 7.44, 23.05], [0.19, 9.6, 23.42], [-0.93, 3.06, 23.85], [-4.32, 5.21, 24.22], [-2.03, 6.09, 24.67], [0.19, 7.66, 25.18], [-2.15, 3.94, 25.45], [-0.97, 10.29, 26.27], [-3.16, 6.07, 26.65], [-1.13, 2.12, 26.7], [-0.88, 6.31, 27.37], [-0.01, 8.52, 27.42], [-2.2, 4.3, 27.8], [-1.02, 10.66, 28.61], [1.2, 6.92, 28.9], [-1.18, 8.5, 29.34], [-2.23, 3.24, 29.84], [-1.07, 5.38, 30.24], [-3.36, 4.98, 30.67], [2.36, 7.17, 31.04], [0.04, 8.06, 31.37], [-1.04, 3.54, 32.12], [-4.59, 5.84, 32.25], [-2.16, 5.9, 32.93], [-1.18, 8.04, 33.34], [1.06, 7.81, 33.59], [-2.54, 8.41, 45.28], [-0.99, 9.19, 45.03], [-1.08, 6.95, 44.43], [-1.21, 4.55, 44.2], [0.34, 5.28, 43.72], [-2.48, 9.13, 43.06], [-2.61, 6.76, 42.63], [-1.05, 7.53, 42.16], [-1.18, 5.19, 41.72], [-0.96, 9.02, 41.22], [-2.79, 3.61, 40.75], [-2.56, 7.42, 40.3], [-2.7, 5.09, 39.81], [-1.15, 5.82, 39.35], [-0.92, 9.63, 38.87], [-1.05, 7.31, 38.41], [0.5, 8.05, 37.91], [-2.66, 5.72, 37.45], [-2.43, 9.54, 36.97], [-1.22, 4.14, 36.44], [-1.0, 7.96, 36.07], [-1.13, 5.64, 35.53], [0.36, 6.35, 35.1], [0.39, 4.13, 34.55], [0.13, 2.26, 45.28], [1.69, 3.04, 45.03], [-4.12, 6.95, 44.43], [-0.85, 10.7, 44.2], [-2.7, 5.28, 43.72], [0.19, 2.98, 43.06], [0.06, 0.61, 42.63], [-4.08, 7.53, 42.16], [-4.22, 5.19, 41.72], [1.72, 2.87, 41.22], [-2.43, 9.76, 40.75], [0.12, 1.27, 40.3], [-2.34, 11.24, 39.81], [-4.17, 5.82, 39.33], [1.76, 3.48, 38.86], [-4.09, 7.31, 38.41], [-2.52, 8.04, 37.91], [-2.3, 11.86, 37.46], [0.24, 3.42, 36.94], [-0.86, 10.31, 36.49], [-4.08, 7.95, 36.12], [-4.19, 5.69, 35.51], [-2.6, 6.42, 35.0], [-2.78, 4.1, 34.66], [0.5, 8.41, 45.28], [-1.35, 3.04, 45.03], [1.96, 6.95, 44.43], [1.82, 4.55, 44.2], [-2.34, 11.43, 43.72], [0.55, 9.13, 43.06], [0.42, 6.76, 42.63], [1.99, 7.53, 42.16], [1.86, 5.19, 41.72], [-1.32, 2.87, 41.22], [0.25, 3.61, 40.75], [0.48, 7.42, 40.3], [0.33, 5.09, 39.82], [1.9, 5.82, 39.34], [-1.28, 3.49, 38.86], [1.98, 7.32, 38.42], [0.15, 1.9, 37.91], [0.37, 5.72, 37.51], [-2.79, 3.4, 36.96], [1.8, 4.14, 36.47], [-1.36, 1.81, 36.13], [1.88, 5.67, 35.57], [0.02, 0.27, 34.97], [-2.32, 10.27, 34.7]], "largest_force_eV_per_A": 0.051}, "notes_on_the_results": {"warnings": ["Alone, the slab of Fe₃Al₂Si₃ has states deep in its gap, as a face that isn't fully reconstructed does. Its bare levels, the dipole and the work may therefore be far from a real surface's, and so may the line-up where the crystals hardly bond."]}, "run_times": ["structure search with the learned potential PET-MAD and D3 (200 atoms): 450 s on 16 vCPUs (AMD EPYC).", "r²SCAN+rVV10 potentials and edges of a bulk crystal in our DFT code (16 atoms): 7 s on 16 vCPUs (AMD EPYC).", "HSE06 band edges of a bulk crystal in our DFT code (16 atoms): 9 s on 16 vCPUs (AMD EPYC).", "r²SCAN+rVV10 relaxation of a slab in our DFT code, 5 runs (72 to 200 atoms): 54 to 706 s each on 16 vCPUs (AMD EPYC, Intel Xeon).", "r²SCAN+rVV10 single point of a slab in our DFT code, 5 runs (72 to 200 atoms): 50 to 588 s each on 16 vCPUs (AMD EPYC)."]}